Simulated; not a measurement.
{"formula": "Gd7LuO12", "space_group": "I2_12_12_1", "property": "band gap", "method": {"name": "HSE06, without phonons or spin–orbit coupling", "program": "dft"}, "notes": ["The least direct gap is taken within one spin.", "HSE06 with spin–orbit coupling isn't set up here for magnets.", "Coordinates of k are in the reciprocal axes of the conventional cell.", "The remaining notes are on the crystal's structure and ground state.", "r²SCAN can choose the wrong magnetic order, or give one to a crystal that really has none."], "structure": {"cell": {"a": 10.739, "b": 10.742, "c": 10.755}, "sites": [["Gd", "4a", 0.0312, 0, 0.25], ["Gd", "4b", 0.25, 0.4706, 0], ["Gd", "4b", 0.25, 0.9683, 0], ["Gd", "4c", 0, 0.25, 0.0297], ["Gd", "4c", 0, 0.25, 0.5332], ["Gd", "8d", 0.2471, 0.2494, 0.7518], ["Lu", "4a", 0.5324, 0, 0.25], ["O", "8d", 0.1049, 0.3543, 0.877], ["O", "8d", 0.1107, 0.1518, 0.3794], ["O", "8d", 0.1169, 0.1055, 0.6537], ["O", "8d", 0.1215, 0.3906, 0.1502], ["O", "8d", 0.1498, 0.38, 0.6121], ["O", "8d", 0.1508, 0.1209, 0.1084]], "relaxed_in": "r²SCAN", "starting_structure": "a guess, made by putting other elements into another crystal's structure, and relaxing or resizing it with learned potentials"}, "values": {"band_gap_eV": 5.2, "gap_type": "indirect, but nearly direct", "valence_top_at": "zone-boundary point k = (0, 0, 1)", "conduction_bottom_at": "Γ", "least_direct_gap_eV": 5.22, "least_direct_gap_at": "Γ", "band_gap_with_spin_orbit_eV": null}, "ground_state": {"method": "r²SCAN", "program": "dft", "energy_above_hull_meV_per_atom": 4, "band_gap_eV": 3.95, "magnetic_order": "ferrimagnetic"}, "notes_on_the_results": {"notes": ["Both edges belong to the majority spin."], "on_the_method": {"known_error": "In our tests on crystals other than halides to which it gave 4 to 6 eV, HSE06 missed 14 measured band gaps by 0.4 eV on average, nearly always too narrow, and 28 edges of absorption by as much, either way."}}, "run_times": {"this_property": ["HSE06 single point with band energies (40 atoms, 2×2×2 k-mesh, bands at 2 k-points, spin-polarised): 2.1 min on 32 vCPUs (AMD EPYC)."]}}